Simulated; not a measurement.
{"film": "amorphous In–Ga–Zn oxide (In:Ga:Zn = 3:1:2)", "defect": "one added O", "series": "Added O atoms in amorphous In–Ga–Zn oxide (In:Ga:Zn = 3:1:2), from site to site", "method": "Plane-wave PAW DFT in our DFT code, at the one k-point (¼, ¼, ¼) and at the film's own fixed lattice. r²SCAN found the structures, with the middle of a smooth cutoff at 330 eV in the searches and then at 540 eV. HSE06, DD-PBE0 and HISS are single points at those structures, at 510 eV. DD-PBE0 has 1/ε∞ = 0.26 of exact exchange, by the film's calculated ε∞, and HISS is a double range-separated hybrid. An even number of electrons was relaxed without spin, and then tested for a lower magnetic state in r²SCAN, but in the hybrids only at a peroxide's saddles with a narrow gap. \"HSE06, relaxed\" is no single point, but has each structure converged again in HSE06. At each charge DFT relaxed starting structures about the site. Where a first round of those gave a form of the wanted sort, with an even number of electrons, a learned potential proposed more. The lowest form of that sort was taken, which needn't be the lowest in the cell. Where hops were searched, it then settled, step by step, into any lower minimum that it reaches with its charge kept, either over less than 0.2 eV or, if that minimum is no hop away, by a way no higher than its lowest hop. The film wasn't annealed about it. At −2 the added O is an oxide ion like the rest, and is taken to be the one that is left over when all O are matched to the perfect film's sites by the least movement. At 0 two O are bonded, as a peroxide. The first starts lay within about 3.5 Å of the chosen O, and were followed wherever they relaxed to. The charge −1, which has one hole within 4.2 Å of the added O, was searched from their forms. A single hole counts as trapped if two atoms have at least 0.45 of its spin in r²SCAN, by Hirshfeld's moments. r²SCAN tends to spread a hole, and to distort the film too little about it. It may find none where a hybrid would, and the hybrids' single points may bind one too weakly. That, or a missed form, would make the correlation energy U too low. So a hole was also relaxed in HSE06 directly, with the metals pushed back from one O near the defect, and the spin set there. It began from r²SCAN's lowest minimum, or from the form with no hole, and r²SCAN's starts may include its result. In \"HSE06, relaxed\", levels and comparisons between sites take the lower of the two forms, unless that hole went over 4.2 Å away. Where it's over 0.1 eV the lower, those comparisons leave out the other methods' values that involve this charge, as a film's means always do. They leave out those values in every method where HSE06's hole didn't stay at the defect, and r²SCAN's lies over 0.2 eV above one that spread or went elsewhere. A hop moves the defect by over 1.5 Å, or changes which anions are bonded to each other. It keeps its charge all the way, and in r²SCAN has a barrier back of at least 0.15 eV. Ways on which the charge leaves for a band weren't aimed at, and don't count. An oxide ion often moves by pushing on the next, so any O within 3 Å of it may make that move. But where the spare's own place moves no more than 1.5 Å, it's called a rearrangement, and isn't ranked among the ion's hops. A peroxide's paths were searched without spin, so a lower one on which its two holes part would be missed. A hop's barrier is r²SCAN's highest saddle over the start, with no zero-point energy or correction for images. Where it has several, those within 0.1 eV of that one were tested too, and some lower ones, as where its prefactor is large. So was every saddle at which a peroxide's bond is over 1.6 Å long, or shared with a third O, as the hybrids raise those. Its rate adds the waiting time over any of them that lengthens the wait by a quarter or more in some method. An untested one may still be the slowest. A rate is along that one way, and counts no time in any minimum but the start. A hop's end may fall further. A single hop may be undone, so these aren't the activation energies of diffusion. Climbing-image nudged elastic bands (NEBs) ran towards the likeliest neighbouring minima. A saddle was sought at each hump, and any that converged was relaxed down both sides, until saddles, or NEBs with no hump, joined the two ends, or a few rounds had run. The lowest hops found are given, with each sort of end in turn. Rates are from harmonic transition-state theory with quantum modes and no thermal expansion, times Skodje and Truhlar's tunnelling factor for a parabolic barrier. A prefactor is one saddle's rate divided by exp(−barrier/kT), so it includes the zero-point energy, which the barrier leaves out. Every method's rate has r²SCAN's prefactor, in which any other mode within 15 cm⁻¹ of zero counts as 15. The modes are the whole cell's, at the lower cutoff. Structures and charges are r²SCAN's. A way that was still unjoined after a few rounds of NEBs was dropped, unless those put it under every joined hop, in which case more were run. In, Ga and Zn count as bonded to O, F or N within 2.65, 2.35 and 2.5 Å, and to Cl within 0.35 more. Two anions are bonded within 2.1 Å, or 2.3 with Cl. A metal's count of O leaves out an added O₂. Its bond to O is broken or made if it passes that length by 0.15 Å on both sides.", "film's_making": "The film is modelled by 7 cubic, periodic and stoichiometric cells of 168 atoms, with no surface and no hydrogen of their own. A learned potential cooled each from a melt, at 10 K/ps from 1,900 to 700 K, at no pressure. 1 more of this film's cells was dropped for beginning to crystallise. r²SCAN relaxed the cells to zero pressure, though a cube keeps a shear stress of about 1 GPa, and aged them: it put a vacancy (neutral, and +2) or a proton at each O, or a hydride beside each metal atom, relaxed, undid that and relaxed again, and kept any form that was over 0.04 eV lower with no O–O or metal–metal bond. A wider search can still find lower ones. A sputtered or ALD film isn't made so, and its structure may differ.", "known_errors": "At 14 sites of seven such defects in two compositions, r²SCAN's search was repeated with about twice the starts and paths. Two, of F and Cl in an O's place, found lower starts and hadn't ended. Of the others' 14 lowest barriers, eight stayed within 0.05 eV, and six fell, by 3 to 23%, so a lower hop is often missed. Converged again in cells four times as large, in r²SCAN at the lower cutoff, 13 barriers moved by 0.06 eV (root mean square; 4% of their mean), and one of them by about 20%. Another, which moves 26 atoms, didn't converge there. At the same structures, 94 r²SCAN barriers, none of them O₂'s, differed in VASP by 0.05 eV (root mean square; 4% of their mean), and the oxide ion's by 9%. Against the RPA at the same structures, 131 barriers of F, Cl, N₂ and the oxide ion differed by 8% in r²SCAN, 4% in HSE06, 5% in DD-PBE0 and 14% in HISS (root mean squares, over their mean of 1.3 eV). But 31 of a peroxide were on average 5% under the RPA's in r²SCAN, and 28% over it in HSE06, 33% in DD-PBE0 and 55% in HISS. These defects' prefactors weren't tested, and nor was the harmonic approximation.", "lab_check": "We know of no measured barrier or rate that is surely this defect's, so these values are unchecked.", "cell": {"atoms": "In36 Ga12 Zn24 O96", "side_Å": 13.04, "film's_density_g/cm³": 6.19}, "site": "cell 3, site 82, an O that was chosen at random, apart from its cell's others", "charges": [{"charge": "−2", "start": {"it_is": "an oxide ion", "its_anions": [{"atom": "O", "its_metals_(and_how_many_O_each_has)": "Zn at 1.95 Å (4 O), In at 2.12 Å (6 O), In at 2.13 Å (6 O), In at 2.14 Å (6 O)", "Bader_charge_e": -1.28}]}, "other_charges'_lowest_forms,_with_electrons_at_the_conduction_edge": {"0": {"away_Å": 6.8, "over_this_start,_with_that_move_but_no_barrier_eV": {"r²SCAN": 1.28, "HSE06": 1.69, "DD-PBE0": 2.4, "HISS": 2.73, "HSE06, relaxed": 1.79}}, "−1": {"away_Å": 0.3, "over_this_start,_with_that_move_but_no_barrier_eV": {"r²SCAN": 0.66, "HSE06": 1.11, "DD-PBE0": 1.48, "HISS": 1.74, "HSE06, relaxed": 1.17}}}, "search": "22 relaxations at neighbouring places, 20 NEBs and 19 saddles, some of which may be the same", "hops": [{"hop": "the spare oxide ion moves on", "the_spare's_place_moves,_whichever_O_takes_it,_by_Å": 4.12, "saddles_on_the_way": 1, "film's_change": {"furthest_move": "O by 2.07 Å", "move_over_0.5_Å": "3 O, 2 Zn and 1 In", "bonds_broken": "3 In–O and 1 Zn–O", "bonds_made": "3 In–O and 2 Zn–O"}, "saddle": {"its_unstable_mode_moves_most": "O", "moving_O's_metals": "Zn at 1.88 Å (4 O), In at 2.08 Å (5 O), In at 2.21 Å (6 O)", "atoms_within_3.5_Å_of_the_moving_O_xyz": "O 0.00 0.00 0.00; Zn -1.31 -1.20 -0.64; In -1.20 1.11 1.28; In 1.71 1.20 -0.74; O 0.82 2.09 1.19; Zn 1.96 -0.72 1.60; O -1.27 -1.61 1.80; O 1.54 -0.10 -2.42; O -1.99 -0.32 -2.17; O 2.99 -0.33 0.04; In -0.27 0.11 -3.31; O -1.25 -3.07 -0.47; O 0.65 3.10 -1.31", "imaginary_wavenumber_cm⁻¹": 97}, "end": {"it_is": "an oxide ion", "its_anions": [{"atom": "O", "its_metals_(and_how_many_O_each_has)": "Zn at 1.92 Å (4 O), Zn at 2.02 Å (4 O), In at 2.16 Å (5 O), In at 2.25 Å (6 O)", "Bader_charge_e": -1.25}]}, "end_over_the_start_eV": {"r²SCAN": 0.41, "HSE06": 0.51, "DD-PBE0": 0.51, "HISS": 0.53, "HSE06, relaxed": 0.48}, "barrier_eV": {"r²SCAN": 0.56, "HSE06": 0.58, "DD-PBE0": 0.58, "HISS": 0.53, "HSE06, relaxed": 0.57}, "barrier's_range_across_methods": {"eV": 0.05, "percent_of_their_mean": 9}, "zero-point_change_eV": 0.02, "rates": {"100 °C": {"prefactor_THz": 1.6, "log10_of_the_rate_per_second": {"r²SCAN": 4.6, "HSE06": 4.4, "DD-PBE0": 4.4, "HISS": 5.1, "HSE06, relaxed": 4.5}, "range_in_decades": 0.7}, "250 °C": {"prefactor_THz": 1.8, "log10_of_the_rate_per_second": {"r²SCAN": 6.9, "HSE06": 6.7, "DD-PBE0": 6.7, "HISS": 7.2, "HSE06, relaxed": 6.8}, "range_in_decades": 0.5}, "400 °C": {"prefactor_THz": 1.8, "log10_of_the_rate_per_second": {"r²SCAN": 8.1, "HSE06": 7.9, "DD-PBE0": 8.0, "HISS": 8.3, "HSE06, relaxed": 8.0}, "range_in_decades": 0.4}}, "notes": ["In HISS there is little or no barrier back, so the end wouldn't last."]}, {"hop": "the spare oxide ion moves on", "the_spare's_place_moves,_whichever_O_takes_it,_by_Å": 5.85, "saddles_on_the_way": 2, "film's_change": {"furthest_move": "O by 1.73 Å", "move_over_0.5_Å": "7 O, 1 Zn and 1 In", "bonds_broken": "5 In–O and 1 Zn–O", "bonds_made": "4 In–O, 1 Ga–O and 3 Zn–O"}, "saddle": {"its_unstable_mode_moves_most": "O", "moving_O's_metals": "Zn at 1.99 Å (4 O), In at 2.16 Å (5 O), In at 2.17 Å (6 O)", "atoms_within_3.5_Å_of_the_moving_O_xyz": "O 0.00 0.00 0.00; Zn 1.08 -1.43 -0.88; In -1.95 0.36 0.84; In 1.85 0.62 0.94; O -0.85 -0.23 2.52; O 0.02 -0.96 -2.54; Ga -0.05 -1.93 1.99; O 2.64 -0.17 -0.94; In 0.07 1.12 -2.74; O 1.79 -1.66 1.74; O 1.18 2.67 0.76; O -2.86 -1.13 -0.31; O -0.72 -3.08 0.70; O -0.78 2.71 -1.72; In -1.87 -1.93 -1.93; O -2.67 2.20 0.25", "imaginary_wavenumber_cm⁻¹": 72}, "end": {"it_is": "an oxide ion", "its_anions": [{"atom": "O", "its_metals_(and_how_many_O_each_has)": "Zn at 2.00 Å (5 O), In at 2.08 Å (5 O), Ga at 2.11 Å (5 O), In at 2.23 Å (6 O)", "Bader_charge_e": -1.29}]}, "end_over_the_start_eV": {"r²SCAN": 0.66, "HSE06": 0.75, "DD-PBE0": 0.77, "HISS": 0.94, "HSE06, relaxed": 0.76}, "barrier_eV": {"r²SCAN": 0.9, "HSE06": 1.05, "DD-PBE0": 1.07, "HISS": 1.3, "HSE06, relaxed": 1.05}, "barrier's_range_across_methods": {"eV": 0.4, "percent_of_their_mean": 37}, "zero-point_change_eV": -0.1, "rates": {"100 °C": {"prefactor_THz": 85.0, "log10_of_the_rate_per_second": {"r²SCAN": 1.8, "HSE06": -0.3, "DD-PBE0": -0.5, "HISS": -3.7, "HSE06, relaxed": -0.3}, "range_in_decades": 5.4}, "250 °C": {"prefactor_THz": 55.0, "log10_of_the_rate_per_second": {"r²SCAN": 5.1, "HSE06": 3.6, "DD-PBE0": 3.5, "HISS": 1.2, "HSE06, relaxed": 3.6}, "range_in_decades": 3.9}, "400 °C": {"prefactor_THz": 46.0, "log10_of_the_rate_per_second": {"r²SCAN": 6.9, "HSE06": 5.8, "DD-PBE0": 5.7, "HISS": 3.9, "HSE06, relaxed": 5.8}, "range_in_decades": 3.0}}}], "barriers_of_the_other_hops_that_were_found,_in_r²SCAN_at_the_lower_cutoff_eV": [1.21]}, {"charge": "0", "start": {"it_is": "a peroxide ion", "bonds": ["O–O at 1.489 Å"], "its_anions": [{"atom": "O", "its_metals_(and_how_many_O_each_has)": "Zn at 1.99 Å (4 O), In at 2.29 Å (6 O), In at 2.36 Å (6 O)", "Bader_charge_e": -0.76}, {"atom": "O", "its_metals_(and_how_many_O_each_has)": "In at 2.15 Å (5 O), In at 2.48 Å (6 O)", "Bader_charge_e": -0.65}]}, "other_charges'_lowest_forms,_with_electrons_at_the_conduction_edge": {"−1": {"away_Å": 6.9, "over_this_start,_with_that_move_but_no_barrier_eV": {"r²SCAN": -0.62, "HSE06": -0.58, "DD-PBE0": -0.92, "HISS": -0.99, "HSE06, relaxed": -0.62}}, "−2": {"away_Å": 6.8, "over_this_start,_with_that_move_but_no_barrier_eV": {"r²SCAN": -1.28, "HSE06": -1.69, "DD-PBE0": -2.4, "HISS": -2.73, "HSE06, relaxed": -1.79}}}, "search": "39 relaxations at neighbouring places, 15 NEBs and 19 saddles, some of which may be the same", "hops": [{"hop": "the O–O bond passes to another pair of O", "saddles_on_the_way": 1, "film's_change": {"furthest_move": "O by 1.66 Å", "move_over_0.5_Å": "1 O", "bonds_made": "1 In–O"}, "saddle": {"its_unstable_mode_moves_most": "O", "bonds": ["O–O at 2.097 Å", "O–O at 2.005 Å"], "its_anions": [{"atom": "O", "its_metals_(and_how_many_O_each_has)": "Zn at 1.99 Å (4 O), In at 2.13 Å (6 O), In at 2.64 Å (6 O)", "Bader_charge_e": -1.02}, {"atom": "O", "its_metals_(and_how_many_O_each_has)": "Zn at 1.94 Å (4 O), In at 2.19 Å (5 O), In at 2.31 Å (6 O)", "Bader_charge_e": -1.05}, {"atom": "O", "its_metals_(and_how_many_O_each_has)": "In at 2.12 Å (6 O), In at 2.22 Å (6 O)", "Bader_charge_e": -0.68}], "moving_O's_metals": "In at 2.12 Å (6 O), In at 2.22 Å (6 O)", "atoms_within_3.5_Å_of_the_moving_O_xyz": "O 0.00 0.00 0.00; O -0.01 -1.99 -0.22; O -0.60 2.01 -0.09; In -1.46 -0.04 -1.53; In -1.34 0.87 1.55; Zn 1.91 0.21 1.97; O -0.05 0.94 -2.72; O -2.87 0.12 0.12; O 0.51 1.30 2.63; Zn -0.89 -2.59 1.40; O -1.73 -1.16 2.39; O 2.88 -1.27 1.49", "imaginary_wavenumber_cm⁻¹": 316}, "end": {"it_is": "a peroxide ion", "bonds": ["O–O at 1.512 Å"], "its_anions": [{"atom": "O", "its_metals_(and_how_many_O_each_has)": "Zn at 2.04 Å (4 O), In at 2.45 Å (6 O), In at 2.57 Å (6 O)", "Bader_charge_e": -0.73}, {"atom": "O", "its_metals_(and_how_many_O_each_has)": "In at 2.11 Å (6 O), In at 2.23 Å (6 O)", "Bader_charge_e": -0.68}]}, "end_over_the_start_eV": {"r²SCAN": -0.33, "HSE06": -0.35, "DD-PBE0": -0.36, "HISS": -0.4, "HSE06, relaxed": -0.35}, "barrier_eV": {"r²SCAN": 0.81, "HSE06": 1.25, "DD-PBE0": 1.29, "HISS": 1.58, "HSE06, relaxed": 1.23}, "barrier's_range_across_methods": {"eV": 0.77, "percent_of_their_mean": 63}, "zero-point_change_eV": -0.04, "rates": {"100 °C": {"prefactor_THz": 6.7, "log10_of_the_rate_per_second": {"r²SCAN": 1.9, "HSE06": -4.0, "DD-PBE0": -4.6, "HISS": -8.5, "HSE06, relaxed": -3.8}, "range_in_decades": 10.4}, "250 °C": {"prefactor_THz": 5.6, "log10_of_the_rate_per_second": {"r²SCAN": 5.0, "HSE06": 0.7, "DD-PBE0": 0.3, "HISS": -2.5, "HSE06, relaxed": 0.9}, "range_in_decades": 7.4}, "400 °C": {"prefactor_THz": 5.1, "log10_of_the_rate_per_second": {"r²SCAN": 6.7, "HSE06": 3.4, "DD-PBE0": 3.1, "HISS": 0.9, "HSE06, relaxed": 3.5}, "range_in_decades": 5.8}}}], "barriers_of_the_other_hops_that_were_found,_in_r²SCAN_at_the_lower_cutoff_eV": [1.06, 1.4, 1.65, 1.75], "notes": ["r²SCAN's search found a way at about 0.80 eV on which its charge or spin doesn't stay in place, and which isn't counted.", "While its hops were searched, it settled 0.07 eV under the first search's lowest form, in r²SCAN, and they start from there.", "r²SCAN's search also met a minimum 0.38 eV under the start, with the defect 3.2 Å away and 4 of the atoms moved by over 0.5 Å.", "In r²SCAN, HSE06, DD-PBE0, HISS and relaxed HSE06, another charge's lowest form lies under the top of every hop that was found, so it may sooner change its charge in a film that has free electrons. Doing so in place may take more."]}], "note_on_the_runs": "A run of rough relaxations has up to four, with the time of all and the steps of the longest.", "run_times": ["rough r²SCAN relaxations of a search, in our DFT code, 23 runs (169 atoms): 239 to 2,165 s each on 4 vCPUs (AMD EPYC, Intel Xeon).", "rough r²SCAN bands, with their saddles and descents, in our DFT code, 35 runs (169 atoms): 142 to 9,987 s each on 4 vCPUs (AMD EPYC, Intel Xeon).", "r²SCAN saddle search and single point, in our DFT code, 3 runs (169 atoms): 251 to 547 s each on 8 vCPUs (AMD EPYC).", "single points in HSE06, DD-PBE0, HISS, with the search for lower states, in our DFT code, 5 runs (169 atoms): 42 to 52 s each on one H100.", "HSE06 saddle search and single point, in our DFT code, 3 runs (169 atoms): 32 to 35 s each on one H100.", "r²SCAN relaxation and single point, in our DFT code, 3 runs (169 atoms): 164 to 240 s each on 8 vCPUs (AMD EPYC).", "HSE06 relaxation and single point, in our DFT code, 3 runs (169 atoms): 23 to 27 s each on one H100.", "the whole cell's rough r²SCAN force constants, by finite differences, in our DFT code, 4 runs (169 atoms): 186 to 251 s each on one H100.", "single points in HSE06, DD-PBE0, HISS, with the search for lower states, in our DFT code (169 atoms): 749 s on 16 vCPUs (AMD EPYC).", "the whole cell's rough r²SCAN force constants, by finite differences, in our DFT code (169 atoms): 26,353 s on 4 vCPUs (Intel Xeon)."]}